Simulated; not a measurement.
{"property": "segregation of a dopant, solute or vacancy to a planar fault", "host": "C", "host_structure": "diamond-cubic", "fault": "coherent twin boundary on (1 1 1)", "guest": "Ga on a site of C, at a charge of −1", "series": ["Guests on sites of C at the coherent twin boundary on (1 1 1) in diamond-cubic C"], "definition": "A segregation energy is that of the cell with the guest at a site, less that with it at the reference, 9.0 Å from the fault's middle. A negative one means that the fault binds the guest. The cell has a uniform background of opposite charge, and no free carriers. The record is for this charge alone, which needn't be the stable one.", "method": "r²SCAN, with plane waves and PAW, in a fixed periodic cell of 432 sites, in which the faults lie 19 Å apart and the guest 8.7 Å from its images. The learned potential PET-MAD, which knows no charge, relaxed 24 starts, with the guest or its neighbours pushed off each site. r²SCAN relaxed every atom, from each ideal site, shaken and without symmetry. The plane waves faded out smoothly about a cutoff of 390 eV, with Gaussian smearing of 0.01 eV, and energies are taken to zero width. The k-mesh was 3×3×1, shifted off Γ. The DFT code's search for lower electronic states ran on each final structure, and included magnetic ones. HSE06 and PBEsol repeated the main sites as single points on r²SCAN's structures, at 390 and 390 eV. The structures were scaled by 0.998 for PBEsol, which brings the pure host to that functional's own volume. There is no spin–orbit coupling, and no vibration or temperature. Neighbours are listed out to 1.88 Å, or to 1.22 times the nearest one's distance if that is more.", "known_errors": "No segregation energy has been checked against a measurement. Wider or longer cells moved ten guests' energies by 0.003 eV (3%) on average, and at most by 0.019. A search with about three times the starts, and harder shakes, changed one of 32 cases drawn at random by over 0.01 eV: an interstitial H, by 0.08. None of those guests had a lone pair.", "segregation_energy_on_the_site_nearest_the_fault's_middle_eV": {"r2SCAN": -0.35, "HSE06": -0.341, "PBEsol": -0.346}, "agreement": "The methods agree on the sign. They span 0.009, or 3% of their mean size.", "sites": [{"height_ang": -0.78, "segregation_energy_eV": {"r2SCAN": -0.35, "HSE06": -0.341, "PBEsol": -0.346}, "r2SCAN": {"without_the_guest": {"stacking": "hexagonal", "neighbours_ang": "3 C at 1.543, 1 C at 1.565", "bader_charge_e": -0.01}, "neighbours_ang": "3 C at 1.782, 1 C at 1.791", "move_off_the_site_ang": 0.02, "bader_charge_e": 1.32, "gap_on_a_mesh_that_misses_the_band_edges_eV": 2.59}}, {"height_ang": -1.3, "segregation_energy_eV": {"r2SCAN": -0.26, "HSE06": -0.257, "PBEsol": -0.242}, "r2SCAN": {"without_the_guest": {"stacking": "cubic", "neighbours_ang": "4 C at 1.542", "bader_charge_e": 0.01}, "neighbours_ang": "4 C at 1.788", "move_off_the_site_ang": 0.0, "bader_charge_e": 1.35, "gap_on_a_mesh_that_misses_the_band_edges_eV": 2.57}}, {"height_ang": -2.84, "segregation_energy_eV": {"r2SCAN": 0.062}, "r2SCAN": {"without_the_guest": {"stacking": "cubic", "neighbours_ang": "4 C at 1.541", "bader_charge_e": 0.0}, "neighbours_ang": "4 C at 1.778", "move_off_the_site_ang": 0.01, "bader_charge_e": 1.33, "gap_on_a_mesh_that_misses_the_band_edges_eV": 2.57}}, {"height_ang": -3.35, "segregation_energy_eV": {"r2SCAN": 0.005}, "r2SCAN": {"without_the_guest": {"stacking": "cubic", "neighbours_ang": "4 C at 1.542", "bader_charge_e": 0.0}, "neighbours_ang": "4 C at 1.780", "move_off_the_site_ang": 0.0, "bader_charge_e": 1.34, "gap_on_a_mesh_that_misses_the_band_edges_eV": 2.56}}, {"height_ang": -7.46, "segregation_energy_eV": {"r2SCAN": 0.0}, "r2SCAN": {"without_the_guest": {"stacking": "cubic", "neighbours_ang": "4 C at 1.541", "bader_charge_e": 0.0}, "neighbours_ang": "3 C at 1.779, 1 C at 1.784", "move_off_the_site_ang": 0.0, "bader_charge_e": 1.33, "gap_on_a_mesh_that_misses_the_band_edges_eV": 2.5}}, {"height_ang": -9.01, "role": "the reference", "stands_at_eV": 0.0, "r2SCAN": {"without_the_guest": {"stacking": "cubic", "neighbours_ang": "4 C at 1.541", "bader_charge_e": 0.0}, "neighbours_ang": "3 C at 1.779, 1 C at 1.784", "move_off_the_site_ang": 0.0, "bader_charge_e": 1.33, "gap_on_a_mesh_that_misses_the_band_edges_eV": 2.49}}], "clean_fault_r2SCAN": {"energy_mJ_per_m2": 122, "expansion_along_the_normal_ang": 0.028, "volume_for_each_site_ang3": 5.65}, "perfect_crystal_r2SCAN": {"space_group": "Fd-3m (227)", "unstrained_cell_to_which_the_indices_refer": {"a_ang": 3.56, "b_ang": 3.56, "c_ang": 3.56, "alpha": 90.0, "beta": 90.0, "gamma": 90.0}, "bulk_modulus_at_fixed_shape_and_sites_GPa": 452, "unstrained_gap_eV": 4.36}, "structures_r2SCAN": {"about": "The atoms are those nearest the guest, in Å from it, with z along the fault's normal.", "cell_ang": [[7.551, -4.36, 0.0], [0.0, 8.72, 0.0], [0.0, 0.0, 37.051]], "at_a_height_of_-0.78_ang": ["Ga 0.000 0.000 0.000", "C -1.448 0.836 -0.616", "C 0.000 -1.672 -0.616", "C 1.448 0.836 -0.616", "C 0.000 0.000 1.791", "C 1.305 2.209 -0.036", "C 2.565 0.026 -0.036", "C -1.260 -2.234 -0.036", "C 1.260 -2.234 -0.036", "C -2.565 0.026 -0.036", "C -1.305 2.209 -0.036", "C -1.268 0.732 2.128", "C 0.000 -1.464 2.128", "C 1.268 0.732 2.128", "C -1.300 0.750 -2.110", "C 0.000 -1.501 -2.110", "C 1.300 0.750 -2.110"], "at_the_reference": ["Ga 0.000 0.000 0.000", "C 1.450 0.837 -0.603", "C 0.000 -1.674 -0.603", "C -1.450 0.837 -0.603", "C 0.000 0.000 1.784", "C 1.301 2.209 -0.022", "C 2.564 0.022 -0.022", "C -1.263 -2.232 -0.022", "C 1.263 -2.232 -0.022", "C -2.564 0.022 -0.022", "C -1.301 2.209 -0.022", "C -1.267 -0.731 2.115", "C 1.266 -0.731 2.115", "C 0.000 1.463 2.115", "C 1.301 0.751 -2.096", "C 0.000 -1.502 -2.096", "C -1.301 0.751 -2.096"]}, "run_times": ["r²SCAN relaxation of the perfect crystal, in the DFT code (2 atoms): 6 s on 8 vCPUs (AMD EPYC).", "r²SCAN relaxation of a fault, with single points of it and of the perfect crystal, in the DFT code (36 atoms): 49 s on 16 vCPUs (AMD EPYC).", "a search of a guest's sites and forms on the learned potential PET-MAD (432 atoms): 432 s on 32 vCPUs (Intel Xeon).", "r²SCAN runs of the wide cell without a guest, in the DFT code, 2 runs (432 atoms): 42 to 302 s each on 16 vCPUs (AMD EPYC, AMD EPYC 9755).", "r²SCAN relaxation and single point of a guest at one site, in the DFT code, 6 runs (432 atoms): 659 to 1,119 s each on 16 vCPUs (AMD EPYC, Intel Xeon).", "HSE06 single points on r²SCAN's structures, in the DFT code (432 atoms): 6,995 s on 32 vCPUs (AMD EPYC 9755).", "PBEsol search for the perfect crystal's volume, in the DFT code (2 atoms): 3 s on 8 vCPUs (AMD EPYC).", "PBEsol single points on r²SCAN's structures, in the DFT code, 3 runs (432 atoms): 281 to 382 s each on 16 vCPUs (AMD EPYC 9755, Intel Xeon 6975P-C)."]}